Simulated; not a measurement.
{"subject": "Segregation of Zr to the Σ7 (21-30)[0001] symmetric tilt boundary of Ru (hcp)", "series": ["Guests at the Σ7 (21-30)[0001] symmetric tilt boundary of Ru (hcp), in which the guest changes", "Zr at the grain boundaries of Ru (hcp), in which the boundary changes", "Zr at the Σ7 (21-30)[0001] symmetric tilt boundary of hcp metals, in which the host changes"], "method": "Plane-wave PAW r²SCAN, at a cutoff of 450 eV, with no spin–orbit coupling, zero-point energy or entropy. The periodic cell has 108 sites and one guest for every 0.61 nm² of the boundary, 8.3 Å from its images. Its size is fixed, and its second boundary, whose atoms are held, is 12.2 Å away. The learned potential PET-MAD proposed forms at the boundary from 31 starts. r²SCAN relaxed 7 of those forms, mostly the likeliest to be lowest. The perfect crystal, in a cell of 96 sites, was searched likewise. The starts had the guest both on sites and in holes, and an atom that it replaces goes to the perfect crystal. A guest beside a vacancy wasn't tried, and a large one may lie lower there. Relaxations ran to 0.015 eV/Å, looser than the program's default, on 6 k-points with a Gaussian smearing of 0.25 eV. Each energy is a single point on 39 k-points, at a smearing of 0.15 eV, with a search for lower electronic states, extrapolated to no smearing. In those the program solves a few k-points and interpolates to the rest, which isn't its default, and the search's trials take a coarser mesh. The other cells' meshes are about as dense. The other methods are such single points on r²SCAN's lowest structures, scaled to their own volume of Ru: PBEsol (360 eV, lengths × 0.9954) and RPBE (360 eV, lengths × 1.0116). Neighbours are an element's atoms up to 1.25 times as far as its nearest. A segregation energy is a form's energy less that of the guest's lowest form in the perfect crystal, so a negative one means that the boundary binds it. Whether the guest would dissolve or precipitate isn't tested.", "known_errors": "In our tests on 14 cases in metals, twice the area moved the lowest segregation energy by 0.04 eV on average (6% of the mean size, and at most 0.20 eV), and the change in the work of separation by 0.05 eV on average (5% of the mean size, and at most 0.39 eV). Harder searches on other potentials found a form over 0.05 eV lower, in the bulk or at the boundary, in none of 40 random cases, and on the faces in 1 of 40.", "lab_check": "This sort missed its lab check, of segregation energies in metals. Differences between guests' enthalpies in one metal were off by 0.43 eV, or 139% of their measured size. The median of three of our higher-energy boundaries stood for a polycrystal. Ours is the lowest site's energy at 0 K, while a measurement is made hot, and averages over many sites.", "clean_boundary": {"method": "r²SCAN", "crystal": "hcp", "sigma": 7, "disorientation_deg": 21.79, "energy_J_m2": 1.841, "excess_volume_A": 0.29, "work_of_separation_J_m2": 5.22, "roomiest_hole_radius_A": 2.02, "roomiest_hole_radius_in_the_bulk_A": 1.89, "repeat_in_coincidence_cells": 1, "found_by": "A search of 1,330 trials on interatomic potentials, ranked by the learned PET-MAD, varied the grains' slide, the boundary's number of atoms and its repeat, at the crystal's composition. r²SCAN relaxed the lowest candidates, and this is the lowest of those that ended soundly, or the simplest that ties with it."}, "in_the_perfect_crystal": [{"form": "in place of Ru", "r²SCAN": {"site_without_the_guest": {"neighbours": "12 Ru at a mean 2.67 Å", "Voronoi_volume_A3": 13.5}, "guest_to_neighbours_A": {"Ru": [2.71, 2.71, 2.71, 2.71, 2.71, 2.71, 2.76, 2.76, 2.76, 2.76, 2.76, 2.77]}, "guest_Voronoi_volume_A3": 14.5, "largest_move_of_the_host_A": 0.07, "guest_Bader_charge_e": 1.58, "guest_Hirshfeld_moment_muB": 0.0}, "PBEsol": {"guest_Hirshfeld_moment_muB": 0.0}, "RPBE": {"guest_Hirshfeld_moment_muB": 0.0}}], "at_the_boundary": [{"form": "in place of Ru, 1.0 Å from the plane (the roomiest site)", "such_places_per_nm2": 3.28, "r²SCAN": {"site_without_the_guest": {"neighbours": "13 Ru at a mean 2.87 Å", "Voronoi_volume_A3": 16.5}, "guest_off_that_site_A": 0.34, "guest_to_neighbours_A": {"Ru": [2.73, 2.77, 2.78, 2.89, 2.89, 2.93, 2.93, 2.97, 2.97, 3.03, 3.03, 3.25, 3.32, 3.41]}, "guest_Voronoi_volume_A3": 17.7, "largest_move_of_the_host_A": 0.17, "guest_Bader_charge_e": 1.68, "guest_Hirshfeld_moment_muB": 0.0, "segregation_energy_eV": -2.17}, "PBEsol": {"guest_Hirshfeld_moment_muB": 0.0}, "RPBE": {"guest_Hirshfeld_moment_muB": 0.0}}, {"form": "in place of Ru, 2.7 Å from the plane", "such_places_per_nm2": 3.28, "r²SCAN": {"site_without_the_guest": {"neighbours": "11 Ru at a mean 2.69 Å", "Voronoi_volume_A3": 14.5}, "guest_off_that_site_A": 0.49, "guest_to_neighbours_A": {"Ru": [2.72, 2.73, 2.81, 2.89, 2.89, 2.89, 2.89, 2.9, 2.9, 3.13, 3.13, 3.17, 3.21]}, "guest_Voronoi_volume_A3": 17.4, "largest_move_of_the_host_A": 0.66, "guest_Bader_charge_e": 1.67, "guest_Hirshfeld_moment_muB": 0.0, "segregation_energy_eV": -1.29}}, {"form": "on a site of Ru, whose atom it has pushed into a hole, 1.0 Å from the plane", "such_places_per_nm2": 3.28, "r²SCAN": {"site_without_the_guest": {"neighbours": "13 Ru at a mean 2.87 Å", "Voronoi_volume_A3": 16.5}, "guest_off_that_site_A": 0.41, "guest_to_neighbours_A": {"Ru": [2.77, 2.86, 2.87, 2.95, 2.95, 2.96, 2.96, 2.99, 2.99, 3.01, 3.01, 3.15, 3.15, 3.43, 3.46]}, "guest_Voronoi_volume_A3": 18.2, "largest_move_of_the_host_but_for_the_pushed_atom_A": 1.22, "guest_Bader_charge_e": 1.71, "guest_Hirshfeld_moment_muB": 0.0, "segregation_energy_eV": -1.25}}, {"form": "in place of Ru, 1.1 Å from the plane", "such_places_per_nm2": 3.28, "r²SCAN": {"site_without_the_guest": {"neighbours": "9 Ru at a mean 2.69 Å", "Voronoi_volume_A3": 15.2}, "guest_to_neighbours_A": {"Ru": [2.52, 2.69, 2.69, 2.77, 2.87, 2.88, 2.88, 2.98, 2.98, 3.04, 3.07]}, "guest_Voronoi_volume_A3": 16.6, "largest_move_of_the_host_A": 0.19, "guest_Bader_charge_e": 1.57, "guest_Hirshfeld_moment_muB": 0.0, "segregation_energy_eV": -1.1}}, {"form": "in place of Ru, 2.3 Å from the plane", "such_places_per_nm2": 3.28, "r²SCAN": {"site_without_the_guest": {"neighbours": "11 Ru at a mean 2.68 Å", "Voronoi_volume_A3": 14.2}, "guest_off_that_site_A": 0.33, "guest_to_neighbours_A": {"Ru": [2.52, 2.69, 2.7, 2.75, 2.87, 2.87, 2.89, 2.99, 2.99, 3.01, 3.06]}, "guest_Voronoi_volume_A3": 16.6, "largest_move_of_the_host_A": 0.79, "guest_Bader_charge_e": 1.57, "guest_Hirshfeld_moment_muB": 0.0, "segregation_energy_eV": -0.99}}, {"form": "in place of Ru, 0.8 Å from the plane", "such_places_per_nm2": 3.28, "r²SCAN": {"site_without_the_guest": {"neighbours": "12 Ru at a mean 2.73 Å", "Voronoi_volume_A3": 14.3}, "guest_to_neighbours_A": {"Ru": [2.68, 2.68, 2.73, 2.73, 2.73, 2.78, 2.82, 2.82, 2.9, 2.92, 2.94, 3.02]}, "guest_Voronoi_volume_A3": 15.7, "largest_move_of_the_host_A": 0.15, "guest_Bader_charge_e": 1.57, "guest_Hirshfeld_moment_muB": 0.0, "segregation_energy_eV": -0.9}}, {"form": "in place of Ru, 1.8 Å from the plane (the tightest site)", "such_places_per_nm2": 3.28, "r²SCAN": {"site_without_the_guest": {"neighbours": "11 Ru at a mean 2.64 Å", "Voronoi_volume_A3": 13.3}, "guest_to_neighbours_A": {"Ru": [2.45, 2.54, 2.6, 2.7, 2.7, 2.8, 2.8, 2.81, 2.86, 2.86, 3.0]}, "guest_Voronoi_volume_A3": 14.8, "largest_move_of_the_host_A": 0.24, "guest_Bader_charge_e": 1.53, "guest_Hirshfeld_moment_muB": 0.0, "segregation_energy_eV": -0.32}}], "lowest_form": {"segregation_energy_eV": {"r²SCAN": -2.17, "PBEsol": -2.24, "RPBE": -2.02}, "agreement": "The methods agree on the sign. In r²SCAN, PBEsol and RPBE the boundary binds the guest. They span 0.22 eV, or 10% of the largest."}, "cohesion": {"method": "The cell is parted at the weakest cut that was found for the clean boundary (others may be as weak) by 13 Å of vacuum, with a dipole correction, and relaxed. The change in the work of separation is the guest's energy on the faces less that in its lowest form at the boundary (Rice and Wang's measure), so a positive one strengthens it and a negative one embrittles it. This is ideal brittle parting, with no plasticity, and it matters only as far as the guest gathers there. r²SCAN relaxed 4 of the potential's forms on the faces. Some places that would also draw an added Ru atom out of the perfect crystal aren't counted for an added guest.", "lab_check": "This sort passed its lab check, of the sign of a guest's effect on cohesion in metals. Most of those measurements are loose, and the size of the change is unchecked.", "doubts": ["Some of these results are doubtful; see the notes after them."], "with_the_guest_in_its_lowest_form_on_or_just_under_either_face": {"form": "in place of Ru, 0.3 Å beneath the outermost plane of a face", "r²SCAN": {"site_without_the_guest": {"neighbours": "7 Ru at a mean 2.66 Å"}, "guest_to_neighbours_A": {"Ru": [2.72, 2.72, 2.73, 2.78, 2.78, 2.84, 2.88]}, "largest_move_of_the_host_A": 0.1, "guest_Bader_charge_e": 1.46, "guest_Hirshfeld_moment_muB": 0.01, "change_in_work_function_eV": -0.31, "segregation_energy_eV": -2.04}, "PBEsol": {"guest_Hirshfeld_moment_muB": 0.0}, "RPBE": {"guest_Hirshfeld_moment_muB": 0.0}, "change_in_work_of_separation_eV_per_guest": {"r²SCAN": 0.13, "PBEsol": -0.04, "RPBE": 0.14}, "at_this_coverage": {"r²SCAN": {"J_m2": 0.03, "percent_of_the_clean_work": 0.7}}, "agreement": "In r²SCAN and RPBE it raises the work of separation of the boundary. In PBEsol the value is within 0.05 eV of zero. They span 0.18 eV, or 129% of the largest."}, "with_the_guest_left_where_that_cut_finds_it": {"form": "in place of Ru, 0.4 Å beneath the outermost plane of a face, though open to the vacuum", "r²SCAN": {"site_without_the_guest": {"neighbours": "8 Ru at a mean 2.63 Å"}, "guest_off_that_site_A": 0.42, "guest_to_neighbours_A": {"Ru": [2.72, 2.75, 2.75, 2.79, 2.79, 2.79, 2.99, 3.0]}, "largest_move_of_the_host_A": 0.09, "guest_Bader_charge_e": 1.51, "guest_Hirshfeld_moment_muB": 0.03, "change_in_work_function_eV": -0.25, "segregation_energy_eV": -1.69}, "PBEsol": {"guest_Hirshfeld_moment_muB": 0.0}, "RPBE": {"guest_Hirshfeld_moment_muB": 0.01}, "change_in_work_of_separation_eV_per_guest": {"r²SCAN": 0.48, "PBEsol": 0.29, "RPBE": 0.45}, "at_this_coverage": {"r²SCAN": {"J_m2": 0.13, "percent_of_the_clean_work": 2.4}}, "agreement": "The methods agree on the sign. In r²SCAN, PBEsol and RPBE it raises the work of this parting, which isn't the easiest. They span 0.19 eV, or 40% of the largest."}, "notes_on_the_results": {"doubts": ["In r²SCAN, PBEsol and RPBE, on the faces, the cell without the guest is magnetic, which may be an artefact."]}}, "structure": {"about": "The lowest form at the boundary, relaxed in r²SCAN, in Å, from the guest outwards. The boundary is normal to z.", "cell": [[4.262, 7.154, 0.0], [-4.262, 7.154, 0.0], [0.0, 0.0, 24.483]], "atoms": "Zr 0.00 0.00 0.00; Ru 0.00 -2.73 -0.10; Ru 0.00 2.35 1.46; Ru 0.00 2.26 -1.62; Ru 2.17 0.82 1.72; Ru -2.17 0.82 1.73; Ru 2.17 0.71 -1.84; Ru -2.17 0.71 -1.84; Ru -2.17 -1.71 1.10; Ru 2.17 -1.71 1.10; Ru 2.17 -1.67 -1.29; Ru -2.17 -1.67 -1.29; Ru 0.00 0.28 3.24; Ru 0.00 -2.24 2.46; Ru 0.00 0.20 -3.40; Ru 0.00 -2.31 -2.63; Ru -2.11 2.80 -0.09; Ru 2.11 2.80 -0.09; Ru 2.13 -1.21 3.62; Ru -2.13 -1.21 3.62; Ru 0.00 4.43 -0.12; Ru -2.12 -1.31 -3.82; Ru 2.12 -1.31 -3.82; Ru 2.14 3.36 2.65; Ru -2.14 3.36 2.65; Ru 2.15 3.28 -2.80; Ru -2.15 3.28 -2.80; Ru 0.00 2.85 4.11; Ru 0.00 -4.82 1.40; Ru -2.13 1.32 4.38; Ru 2.13 1.32 4.38; Ru 0.00 2.78 -4.26; Ru 2.13 1.25 -4.54; Ru -2.13 1.25 -4.54; Ru 0.00 -4.96 -1.51; Ru 0.00 -1.73 5.08; Ru 0.00 4.90 2.48; Ru 0.00 4.82 -2.68; Ru 0.00 -1.83 -5.26; Ru 0.00 0.81 5.85; Ru 0.00 -4.29 4.11; Ru 0.00 0.72 -6.02; Ru 0.00 -4.38 -4.27; Ru 2.13 -3.27 5.33; Ru -2.13 -3.27 5.33; Ru 2.13 -0.72 6.26; Ru -2.13 -0.72 6.26; Ru 2.13 -3.36 -5.49; Ru -2.13 -3.36 -5.49; Ru 2.13 -0.80 -6.41; Ru -2.13 -0.80 -6.41; Ru 0.00 7.00 0.34; Ru 0.00 5.43 5.08; Ru 0.00 5.33 -5.27; Ru 2.13 1.83 7.01; Ru -2.13 1.83 7.01; Ru 0.00 3.36 6.79; Ru 0.00 -6.87 3.20; Ru 0.00 3.27 -6.96; Ru 2.13 1.73 -7.20; Ru -2.13 1.73 -7.20; Ru 0.00 -6.96 -3.42; Ru 0.00 -3.79 6.78; Ru 0.00 -1.25 7.73; Ru 0.00 -3.89 -6.95; Ru 0.00 -1.32 -7.90; Ru 0.00 1.31 8.44; Ru 0.00 -6.35 5.86; Ru 0.00 1.21 -8.64; Ru 2.13 -2.77 8.01; Ru -2.13 -2.77 8.01; Ru 0.00 -6.43 -6.02; Ru 2.13 -2.86 -8.16; Ru -2.13 -2.86 -8.16; Ru 2.13 -0.20 8.89; Ru -2.13 -0.20 8.89; Ru 2.13 -0.31 -9.10; Ru -2.13 -0.31 -9.10; Ru 0.00 5.91 7.73; Ru 0.00 5.84 -7.90; Ru 0.00 -3.26 9.49; Ru 2.13 2.33 9.59; Ru -2.13 2.33 9.59; Ru 0.00 -3.37 -9.63; Ru 0.00 3.90 9.49; Ru 0.00 -5.84 8.44; Ru 2.13 2.24 -9.80; Ru -2.13 2.24 -9.80; Ru 0.00 3.79 -9.63; Ru 0.00 -5.95 -8.64; Ru 0.00 -0.71 10.51; Ru 0.00 -0.86 -10.59; Ru 0.00 1.65 10.96; Ru 2.13 -2.17 10.76; Ru -2.13 -2.17 10.76; Ru 0.00 1.68 -11.14; Ru 2.13 -2.34 -10.86; Ru -2.13 -2.34 -10.86; Ru 2.13 0.13 -11.93; Ru -2.13 0.13 -11.93; Ru 0.00 -5.50 10.96; Ru 0.00 6.30 -10.59; Ru 0.00 6.45 10.51; Ru 0.00 -5.47 -11.14; Ru 0.00 -2.85 12.16; Ru 2.13 2.71 12.12; Ru -2.13 2.71 12.12; Ru 0.00 4.31 12.16"}, "run_times": ["relaxations with the learned potential PET-MAD, which propose the guest's sites, 3 runs (96 to 108 atoms): 101 to 155 s each on 16 vCPUs (AMD EPYC, Intel Xeon).", "r²SCAN relaxation, 16 runs (96 to 109 atoms): 79 to 1,320 s each on 8 vCPUs (AMD EPYC, Intel Xeon).", "r²SCAN single point, with a search for lower electronic states, in the DFT code, 2 runs (96 atoms): 659 to 694 s each on 8 vCPUs (AMD EPYC).", "PBEsol stresses of the perfect crystal, for its lattice, in the DFT code (2 atoms): 13 s on 16 vCPUs (AMD EPYC).", "PBEsol single point, with a search for lower electronic states, in the DFT code, 4 runs (96 to 108 atoms): 295 to 1,049 s each on 8 vCPUs (AMD EPYC, Intel Xeon).", "RPBE stresses of the perfect crystal, for its lattice, in the DFT code (2 atoms): 13 s on 16 vCPUs (AMD EPYC).", "RPBE single point, with a search for lower electronic states, in the DFT code, 4 runs (96 to 108 atoms): 255 to 1,609 s each on 8 vCPUs (AMD EPYC, Intel Xeon).", "r²SCAN single point, with a search for lower electronic states, in the DFT code, 2 runs (108 atoms): 38 to 113 s each on one H200.", "r²SCAN single point, with a search for lower electronic states, in the DFT code, 7 runs (108 to 109 atoms): 502 to 1,339 s each on 16 vCPUs (AMD EPYC, Intel Xeon).", "r²SCAN relaxation, in which at least one calculation stopped for want of memory: 272 s on 8 vCPUs (AMD EPYC).", "r²SCAN relaxation, 5 runs (108 atoms): 410 to 1,124 s each on 16 vCPUs (AMD EPYC, Intel Xeon).", "r²SCAN relaxation (108 atoms): 37 s on one H100.", "r²SCAN single point, with a search for lower electronic states, in the DFT code, 3 runs (108 atoms): 124 to 137 s each on one H100.", "PBEsol single point, with a search for lower electronic states, in the DFT code, 2 runs (108 atoms): 50 to 54 s each on one H100.", "PBEsol single point, with a search for lower electronic states, in the DFT code (108 atoms): 59 s on one H200.", "RPBE single point, with a search for lower electronic states, in the DFT code, 2 runs (108 atoms): 49 to 57 s each on one H100.", "RPBE single point, with a search for lower electronic states, in the DFT code (108 atoms): 53 s on one H200."]}